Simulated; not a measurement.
{"formula": "Sr4SbAt5", "space_group": "C2/m", "property": "Bader charges", "method": {"name": "r²SCAN+rVV10, with Bader's analysis of the density", "program": "our DFT code", "known_error": "In our tests on over 100 crystals, our DFT code's and VASP's mean charges of an element differed by 0.01 e in the median, and by about 0.3 e at most, in perchlorates, where our DFT code's match a calculation with all the electrons."}, "notes": ["A Bader charge is not an oxidation state: in a salt it's usually smaller, and in an alloy it also counts how the atoms share the space.", "Our own script averages the atoms' charges, and gives any maximum of the density on a bond between two like atoms of a non-metal or metalloid to those atoms.", "The values leave out spin–orbit coupling.", "The remaining notes are on the crystal's structure and ground state.", "Nearly all the compounds of At from which the hull is built are copies of like elements' compounds, so a missing competing phase is likelier than usual.", "Spin–orbit coupling, left out unless a result names it, is strong in At. In our r²SCAN tests it raised four astatides' formation energies by 0.2 eV per At atom, lowered KAtF₄'s by as much, and narrowed the astatides' gaps by up to 0.9 eV.", "The gap in r²SCAN+rVV10 is typically 20 to 30% too narrow, by our tests.", "With spin–orbit coupling a gap in r²SCAN+rVV10 is usually too narrow, so it needn't be nearer the real one than the gap without."], "values": {"mean_charges_e": {"Sr": 1.47, "Sb": -2.0, "At": -0.78}, "mean_basin_volumes_Å3": {"Sr": 21.3, "Sb": 57.2, "At": 61.2}}, "structure": {"cell": {"a": 20.842, "b": 4.797, "c": 9.408, "beta": 104.95}, "sites": [["Sr", "4i", 0.1607, 0, 0.093], ["Sr", "4i", 0.4951, 0, 0.7632], ["Sb", "2a", 0, 0, 0], ["At", "2c", 0, 0, 0.5], ["At", "4i", 0.3265, 0, 0.65], ["At", "4i", 0.3319, 0, 0.1674]], "relaxed_in": "r²SCAN+rVV10", "starting_structure": "a guess, made by putting other elements into another crystal's structure, with its cell estimated from like compounds, by learned potentials and a fit to DFT's volumes"}, "ground_state": {"method": "r²SCAN+rVV10", "program": "our DFT code", "energy_above_hull_meV_per_atom": 7, "magnetic_order": "none"}, "run_times": {"this_property": ["Our DFT code, r²SCAN+rVV10 single point with Bader charges (10 atoms, 96 k-points): 49 s on 16 vCPUs (Intel Xeon)."]}}